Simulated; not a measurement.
{"series": "Wet etching by HF₂⁻ with NH₄⁺, with 3 further water molecules: Si–H, with SiH₃ or OSiH₃ on the centre", "what_changes": "the number of OSiH₃ groups on the centre", "about": "These values are gathered from the members' own records, and the series may have further members that aren't given here. A pair of members is compared in the methods that have both. The methods disagree on it if two put it in opposite orders, each by more than any stated margin, and it's otherwise too close to tell if one is within that margin. Signs are counted likewise. A percentage is null where the mean size is within the margin. Agreement between methods doesn't show that they're right.", "quantities": [{"quantity": "the free-energy barrier at 25 °C, in kJ/mol, as the largest rise from the separate reactants, their complex or an intermediate", "methods_and_checks": ["Each cluster is a free molecule, whose name gives the bond that breaks after a dash, or as atoms 1 and 2 of its SMILES, and one step's rate isn't a film's etch rate. The functionals' values are def2-TZVPD single points by PySCF 2.15.1, in SMD water unless another continuum is named, on B3LYP-D4's structures, which a learned potential proposed, and with B3LYP-D4's vibrations. Any CCSD(T) is Psi4 1.11's DLPNO, with MP2's correction to the basis limit and ωB97M-V's solvation. The separate reactants are the cluster alone, and the etchant with its waters, each at 1 mol/L but for water, which is pure. Every method's barrier is along the path whose top is the lowest found by ωB97M-V, though it may start from a minimum beside that path, and every method's highest free energy is on that same path, which needn't be the lowest by the other methods. These calculations missed their check against measurements. ωB97M-V's barriers are 13 kJ/mol (17%) off on average for molecules in water, and order 49 of 53 clearly different pairs rightly, but its differences are about as far off as the measured ones are large. Against films' etch rates it's 27 kJ/mol (30%) off for Si, Ge and their compounds, and 44 (54%) too low for metals' oxides. It orders only 24 of 35 clear pairs of films rightly, and wrongly makes nitride faster than silica in dilute HF, and Ge slower than Si in H₂O₂.", "The etchant's parts start together, and the cost of bringing them together from a dilute bath is left out."], "members": [{"member": "Si(SiH₃)₃–H", "note": "Associative. Its zero leaves out the coming together of HF₂⁻ and NH₄⁺ from a dilute bath, whose free energy is +11 kJ/mol by ωB97M-V at 1 mol/L, from three waters round each.", "ωB97M-V": 88.8, "PBE0-D3(BJ)": 87.2, "r²SCAN-D4": 82.9, "LC-ωPBE-D3(BJ)": 91.5, "ωB97M-V in C-PCM": 94.4}, {"member": "Si(OSiH₃)(SiH₃)₂–H", "note": "Associative. Its zero leaves out the coming together of HF₂⁻ and NH₄⁺ from a dilute bath, whose free energy is +11 kJ/mol by ωB97M-V at 1 mol/L, from three waters round each.", "ωB97M-V": 63.7, "PBE0-D3(BJ)": 61.9, "r²SCAN-D4": 52.5, "LC-ωPBE-D3(BJ)": 67.8, "ωB97M-V in C-PCM": 71.2}, {"member": "Si(OSiH₃)₂(SiH₃)–H", "note": "Associative. Its zero leaves out the coming together of HF₂⁻ and NH₄⁺ from a dilute bath, whose free energy is +11 kJ/mol by ωB97M-V at 1 mol/L, from three waters round each.", "ωB97M-V": 62.3, "PBE0-D3(BJ)": 59.9, "r²SCAN-D4": 47.2, "LC-ωPBE-D3(BJ)": 66.4, "ωB97M-V in C-PCM": 69.0}, {"member": "Si(OSiH₃)₃–H", "note": "Associative. Its zero leaves out the coming together of HF₂⁻ and NH₄⁺ from a dilute bath, whose free energy is +11 kJ/mol by ωB97M-V at 1 mol/L, from three waters round each.", "ωB97M-V": 78.7, "PBE0-D3(BJ)": 76.6, "r²SCAN-D4": 65.0, "LC-ωPBE-D3(BJ)": 81.2, "ωB97M-V in C-PCM": 84.6}], "agreement": {"margin": 4.0, "all methods": {"on_each_member's_sign": {"agree": 4, "disagree": 0}, "on_each_pair's_order": {"agree": 5, "disagree": 0, "too_close_to_tell": 1}}, "PBE0-D3(BJ) against ωB97M-V": {"on_each_member's_sign": {"agree": 4, "disagree": 0}, "on_each_pair's_order": {"agree": 5, "disagree": 0, "too_close_to_tell": 1}, "mean_difference": -1.98, "mean_absolute_difference_as_percent_of_the_mean_size": 2.7, "mean_absolute_difference_in_changes_between_members_as_percent_of_their_mean_size": 2.9}, "r²SCAN-D4 against ωB97M-V": {"on_each_member's_sign": {"agree": 4, "disagree": 0}, "on_each_pair's_order": {"agree": 5, "disagree": 0, "too_close_to_tell": 1}, "mean_difference": -11.5, "mean_absolute_difference_as_percent_of_the_mean_size": 15.6, "mean_absolute_difference_in_changes_between_members_as_percent_of_their_mean_size": 31.9}, "LC-ωPBE-D3(BJ) against ωB97M-V": {"on_each_member's_sign": {"agree": 4, "disagree": 0}, "on_each_pair's_order": {"agree": 5, "disagree": 0, "too_close_to_tell": 1}, "mean_difference": 3.35, "mean_absolute_difference_as_percent_of_the_mean_size": 4.6, "mean_absolute_difference_in_changes_between_members_as_percent_of_their_mean_size": 6.6}, "ωB97M-V in C-PCM against ωB97M-V": {"on_each_member's_sign": {"agree": 4, "disagree": 0}, "on_each_pair's_order": {"agree": 5, "disagree": 0, "too_close_to_tell": 1}, "mean_difference": 6.43, "mean_absolute_difference_as_percent_of_the_mean_size": 8.8, "mean_absolute_difference_in_changes_between_members_as_percent_of_their_mean_size": 6.9}}}, {"quantity": "the path's highest free energy above the separate reactants at 25 °C, in kJ/mol", "methods_and_checks": ["Each cluster is a free molecule, whose name gives the bond that breaks after a dash, or as atoms 1 and 2 of its SMILES, and one step's rate isn't a film's etch rate. The functionals' values are def2-TZVPD single points by PySCF 2.15.1, in SMD water unless another continuum is named, on B3LYP-D4's structures, which a learned potential proposed, and with B3LYP-D4's vibrations. Any CCSD(T) is Psi4 1.11's DLPNO, with MP2's correction to the basis limit and ωB97M-V's solvation. The separate reactants are the cluster alone, and the etchant with its waters, each at 1 mol/L but for water, which is pure. Every method's barrier is along the path whose top is the lowest found by ωB97M-V, though it may start from a minimum beside that path, and every method's highest free energy is on that same path, which needn't be the lowest by the other methods. These calculations missed their check against measurements. ωB97M-V's barriers are 13 kJ/mol (17%) off on average for molecules in water, and order 49 of 53 clearly different pairs rightly, but its differences are about as far off as the measured ones are large. Against films' etch rates it's 27 kJ/mol (30%) off for Si, Ge and their compounds, and 44 (54%) too low for metals' oxides. It orders only 24 of 35 clear pairs of films rightly, and wrongly makes nitride faster than silica in dilute HF, and Ge slower than Si in H₂O₂.", "The etchant's parts start together, and the cost of bringing them together from a dilute bath is left out."], "members": [{"member": "Si(SiH₃)₃–H", "ωB97M-V": 88.8, "PBE0-D3(BJ)": 87.2, "r²SCAN-D4": 82.9, "LC-ωPBE-D3(BJ)": 91.5, "ωB97M-V in C-PCM": 94.4}, {"member": "Si(OSiH₃)(SiH₃)₂–H", "ωB97M-V": 63.7, "PBE0-D3(BJ)": 61.9, "r²SCAN-D4": 52.5, "LC-ωPBE-D3(BJ)": 67.8, "ωB97M-V in C-PCM": 71.2}, {"member": "Si(OSiH₃)₂(SiH₃)–H", "ωB97M-V": 62.3, "PBE0-D3(BJ)": 59.9, "r²SCAN-D4": 47.2, "LC-ωPBE-D3(BJ)": 66.4, "ωB97M-V in C-PCM": 69.0}, {"member": "Si(OSiH₃)₃–H", "ωB97M-V": 78.7, "PBE0-D3(BJ)": 76.6, "r²SCAN-D4": 65.0, "LC-ωPBE-D3(BJ)": 81.2, "ωB97M-V in C-PCM": 84.6}], "agreement": {"margin": 4.0, "all methods": {"on_each_member's_sign": {"agree": 4, "disagree": 0}, "on_each_pair's_order": {"agree": 5, "disagree": 0, "too_close_to_tell": 1}}, "PBE0-D3(BJ) against ωB97M-V": {"on_each_member's_sign": {"agree": 4, "disagree": 0}, "on_each_pair's_order": {"agree": 5, "disagree": 0, "too_close_to_tell": 1}, "mean_difference": -1.98, "mean_absolute_difference_as_percent_of_the_mean_size": 2.7, "mean_absolute_difference_in_changes_between_members_as_percent_of_their_mean_size": 2.9}, "r²SCAN-D4 against ωB97M-V": {"on_each_member's_sign": {"agree": 4, "disagree": 0}, "on_each_pair's_order": {"agree": 5, "disagree": 0, "too_close_to_tell": 1}, "mean_difference": -11.5, "mean_absolute_difference_as_percent_of_the_mean_size": 15.6, "mean_absolute_difference_in_changes_between_members_as_percent_of_their_mean_size": 31.9}, "LC-ωPBE-D3(BJ) against ωB97M-V": {"on_each_member's_sign": {"agree": 4, "disagree": 0}, "on_each_pair's_order": {"agree": 5, "disagree": 0, "too_close_to_tell": 1}, "mean_difference": 3.35, "mean_absolute_difference_as_percent_of_the_mean_size": 4.6, "mean_absolute_difference_in_changes_between_members_as_percent_of_their_mean_size": 6.6}, "ωB97M-V in C-PCM against ωB97M-V": {"on_each_member's_sign": {"agree": 4, "disagree": 0}, "on_each_pair's_order": {"agree": 5, "disagree": 0, "too_close_to_tell": 1}, "mean_difference": 6.43, "mean_absolute_difference_as_percent_of_the_mean_size": 8.8, "mean_absolute_difference_in_changes_between_members_as_percent_of_their_mean_size": 6.9}}}]}